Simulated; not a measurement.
{"formula": "SiAs", "space_group": "Cmc2_1", "property": "effective masses", "method": {"name": "r²SCAN+rVV10 without spin–orbit coupling or phonons, as the bare bands' conductivity masses, averaged over each edge's carriers at 300 K", "program": "The DFT code and BoltzTraP2 26.3.1", "known_error": "In our tests against HSE06 with spin–orbit coupling, r²SCAN's mean masses were 8% off for the electrons of 12 semiconductors and 13% off for the holes of nine, which were mostly too light."}, "notes": ["The layers lie in the ab plane.", "A carrier's mass is the harmonic mean over directions.", "The distance to the next band is the least at one k-point, among the states within 0.1 eV of the edge.", "Coordinates of k are in the reciprocal axes of the conventional cell.", "The remaining notes are on the crystal's structure and ground state.", "The gap in r²SCAN+rVV10 is typically 20 to 30% too narrow, by our tests."], "values": {"electron_mass_mₑ": 0.4, "electron_masses_by_direction_mₑ": {"along b": 0.3, "along a": 0.44, "along c": 0.55}, "electron_mass_within_layers_mₑ": 0.35, "electron_density_of_states_mass_mₑ": 0.91, "effective_density_of_conduction_states_at_300_K_per_cm3": 2.2e+19, "conduction_bottom_at": "near k = (0.33, 1, 0)", "distance_to_the_next_conduction_band_eV": 0.0, "hole_mass_mₑ": 1.4, "hole_masses_by_direction_mₑ": {"along c": 1.1, "along a": 1.3, "along b": 2.5}, "hole_mass_within_layers_mₑ": 1.7, "hole_density_of_states_mass_mₑ": 1.9, "effective_density_of_valence_states_at_300_K_per_cm3": 6.6e+19, "valence_top_at": "near k = (0.05, 0, 0)", "distance_to_the_next_valence_band_eV": 0.06}, "structure": {"cell": {"a": 3.664, "b": 21.223, "c": 14.201}, "sites": [["Si", "4a", 0, 0.0619, 0], ["Si", "4a", 0, 0.1684, 0.0415], ["Si", "4a", 0, 0.2037, 0.6096], ["Si", "4a", 0, 0.2062, 0.4454], ["Si", "4a", 0, 0.434, 0.9318], ["Si", "4a", 0, 0.4365, 0.0961], ["As", "4a", 0, 0.0011, 0.1432], ["As", "4a", 0, 0.1134, 0.3521], ["As", "4a", 0, 0.2293, 0.8984], ["As", "4a", 0, 0.3129, 0.6458], ["As", "4a", 0, 0.3437, 0.1893], ["As", "4a", 0, 0.4569, 0.3956]], "relaxed_in": "r²SCAN+rVV10", "starting_structure": "a guess, made by putting other elements into another crystal's structure, and relaxing or resizing it with learned potentials"}, "ground_state": {"method": "r²SCAN+rVV10", "program": "dft", "energy_above_hull_meV_per_atom": 0, "magnetic_order": "none"}, "run_times": {"this_property": ["r²SCAN+rVV10 single point with band energies, 6 runs (24 atoms, 20 k-points): from 19 s (bands at 32 k-points) to 1.7 min (bands at 320 k-points) on 16 vCPUs (AMD EPYC), summing to 7.6 min.", "r²SCAN+rVV10 single point with band energies (24 atoms, 20 k-points, bands at 2 k-points): 28 s on 4 vCPUs (AMD EPYC).", "BoltzTraP2, band interpolation and Boltzmann transport (24 atoms, 8 bands, 697 irreducible k-points): 17 s on 4 vCPUs (AMD EPYC).", "Together these used 2.1 vCPU-hours."]}}